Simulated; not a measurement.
{"material": "Pm-3m LiTl(111) on P4/nmm LaOF(101)", "family": "metals on semiconductors and insulators", "design": {"substrate": "LaOF", "film": "LiTl", "fit": 1}, "method": "One abrupt interface between two stoichiometric slabs in vacuum, at 0 K, with the film strained to the substrate. Indices are on the axes of each space group's standard setting. Each crystal was relaxed beforehand in r²SCAN+rVV10 in VASP. The learned potential PET-MAD ranked its faces and endings, and with D3 chose the arrangement, and but for magnetic metals and some other magnets set the film's thinning and inner displacements and each slab's far face, which DFT holds as they are. r²SCAN+rVV10 in our DFT code (PAW, 480 eV, dipole correction) relaxed up to 6 Å on each side of the interface, and the same atoms of each slab alone, for up to three pairs of endings. The values are those of the pair with the highest work of separation less the cost of its two cuts, which is the potential's less what the bare slabs gain in DFT. Band edges are those of the unstrained bulk crystals in HSE06, plus any spin–orbit shift from r²SCAN in VASP, lined up by the atoms' potentials in each slab's middle, and followed to the interface along any field there.", "check_against_measurements": {"summary": "The barriers were compared with published measurements on 249 pairs, whatever face was measured and with a pair's two barriers related by its measured gap, and were 0.45 eV off for electrons and 0.53 for holes (root mean square), with the largest misses on wide gaps. Their differences between two substrates under one metal beat predicting none, though for electrons only narrowly without the gaps of over 5 eV, but those between two metals on one substrate didn't: they were 0.44 eV off against 0.38, though 70% of those measured at 0.2 eV or more had the right sign. The works were compared with those of 62 pairs, mostly from liquid drops on ceramics or glass and then raised by 28% (the median by which the solid metals' calculated surface energies exceed their liquids' measured surface tensions), and were 0.76 J/m² too high on average, most of all on nitrides, SiC and diamond, and their differences were worse than predicting none (1.04 against 0.54 J/m²). The dipole is unchecked. Where two metals' barriers were calculated to differ by 0.65 eV or more, the measured difference was typically a third of that, so a ranking of metals is the calculation's, and may not hold in real contacts. The 25 electron barriers that were calculated at 0.6 eV or less, with 1.5 eV or more for holes, were 0.5 eV too low on average. About a fifth of the library was added after this comparison: most of its magnets, ordered alloys and semimetals, every crystal of over 24 atoms, and those with Pr, Nd or a noble gas. Eleven electron barriers with those metals, seven of them Cr's, were then 0.77 eV off, or 0.43 without Cr on BN, which was 2.2 eV too low. Three more were stopped unfinished.", "properties": {"electron barrier": {"bar": "missed, with an error in a change of substrate of 0.63 eV, against a bar of 0.40 and 1.31 for predicting no change", "least_change_taken_as_resolved": "0.65 eV"}, "hole barrier": {"bar": "missed, with an error in a change of substrate of 0.80 eV, against a bar of 0.40 and 1.71 for predicting no change", "least_change_taken_as_resolved": "0.8 eV"}}, "failed": {"a barrier's change between two metals on one substrate": "an error of 0.44 eV, against a bar of 0.40 and 0.38 for predicting no change", "work of separation": "an error in a change of 1.04 J/m², against a bar of 0.45 and 0.54 for predicting no change"}}, "known_limit": "Against measurements of liquid metals on crystals with a gap, this method's works of separation did worse than predicting no change. They are those of ideal, clean faces, and can be many times the measured ones, above all on diamond, SiC and nitrides.", "warnings": ["Nothing tests how far the two crystals would react in time, or whether this interface could be grown. Other faces, endings or oxygen contents can give very different values."], "caution": "Some of these results are doubtful; see the notes after them.", "substrate": {"formula": "LaOF", "space_group": "P4/nmm", "lattice_lengths_A": [4.059, 4.059, 5.797], "face": "(101)", "cells_in_the_ending": 1, "outer_planes_before_relaxing": "OF, La₂ at 0.8 Å, OF at 1.7 Å", "on_the_relaxed_bare_face": "each element's outermost atom lies at a depth of 0.0 Å for O, 0.0 Å for F and 0.7 Å for La", "hse06_gap_eV": 6.39, "r2scan_rvv10_gap_without_spin_orbit_coupling_eV": 5.02, "spin_orbit_coupling_included": true, "bare_ionisation_energy_eV": 6.68, "bare_electron_affinity_eV": 0.29}, "film": {"formula": "LiTl", "space_group": "Pm-3m", "lattice_lengths_A": [3.43, 3.43, 3.43], "face": "(111)", "cells_in_the_ending": 1, "outer_planes_before_relaxing": "Li, Tl at 1.0 Å, Li at 2.0 Å, Tl at 3.0 Å", "on_the_relaxed_bare_face": "each element's outermost atom lies at a depth of 0.0 Å for Li and 1.0 Å for Tl", "note": "The lattice lengths are the unstrained crystal's, and the bare levels the strained film's.", "bare_work_function_eV": 3.18}, "fit": "3 cells of LiTl(111) on 2 of LaOF(101), with [11-2] along [010], in 57.4 Å² and 108 atoms; the film is strained by −2.7% and −3.4% in the plane and +1.5% along its normal", "values": {"electron_barrier_eV": 2.19, "hole_barrier_eV": 4.21, "work_of_separation_J_per_m2": 0.78, "shortest_distance_across_A": 1.8, "interface_dipole_eV": 0.7}, "standard_errors": {}, "definitions": {"electron_barrier_eV": "The substrate's conduction edge less the Fermi level.", "hole_barrier_eV": "The Fermi level less the substrate's valence edge.", "work_of_separation_J_per_m2": "The energy to part the interface into two relaxed slabs, with the film still strained.", "shortest_distance_across_A": "The shortest distance between an atom of the substrate and one of the film.", "interface_dipole_eV": "How far joining raises the film's levels against the substrate's, from where a common vacuum level puts them."}, "search": ["the learned potential PET-MAD, with D3's dispersion, relaxed 32 placings of 2 pairs of endings, and has a work of separation of 0.88 J/m² for this one", "LaOF ends, before relaxing and in one cell of its face, in OF, La₂ at 0.8 Å, OF at 1.7 Å", "LiTl ends, before relaxing and in one cell of its face, in Li, Tl at 1.0 Å, Li at 2.0 Å, Tl at 3.0 Å"], "other_endings": ["in the same DFT with LiTl ending in Tl, Li at 1.0 Å, Tl at 2.0 Å, Li at 3.0 Å, which ranks 0.18 J/m² behind: electron barrier 3.07 eV, hole barrier 3.33 eV, dipole +0.60 eV and work of separation 0.60 J/m², with a bare work function of 3.95 eV for LiTl and Li–O nearest across (its joined cell's furthest atom, of Li, moved 1.64 Å; less sure, for a rearranged joined cell)"], "bonding": "shortest distance across 1.80 Å (Li–O, the film's atom first); contacts within 1.17 times their covalent radii and 0.7 Å of both atoms' shortest: Li–O 3.5 per nm² at 1.80–1.86 Å, Li–F 1.7 per nm² at 1.85 Å, Tl–La 1.7 per nm² at 3.91 Å", "structure": {"cell_A": [[-8.117, 0.0, 0.0], [-4.059, -7.077, 0.0], [0.0, 0.0, 44.8]], "symbols": "O F La La O F O F La La O F O F La La O F O F La La O F O F La La O F O F La La O F O F La La O F O F La La O F O F La La O F O F La La O F O F La La O F O F La La O F Tl Li Tl Li Tl Li Tl Li Tl Li Tl Li Tl Li Tl Li Tl Li Tl Li Tl Li Tl Li Tl Li Tl Li Tl Li Tl Li Tl Li Tl Li", "substrate_atoms": 72, "positions_from_the_learned_potential_A": [[-6.09, -5.75, 6.77], [-8.11, -2.17, 6.79], [-8.11, -6.72, 7.46], [-6.09, -3.56, 7.66], [-8.12, -4.58, 8.41], [-6.09, -1.02, 8.44], [-6.09, -3.41, 10.03], [-8.11, -6.93, 10.02], [-8.12, -4.42, 10.77], [-6.09, -1.22, 10.99], [-8.12, -2.23, 11.71], [-6.09, -5.77, 11.71], [-6.09, -1.07, 13.38], [-8.12, -4.61, 13.38], [-8.12, -2.1, 14.1], [-6.09, -5.96, 14.32], [-8.12, -6.98, 15.04], [-6.09, -3.44, 15.04], [-6.09, -5.82, 16.7], [-8.12, -2.28, 16.7], [-8.12, -6.85, 17.42], [-6.09, -3.63, 17.64], [-8.12, -4.66, 18.36], [-6.09, -1.12, 18.36], [-6.09, -3.49, 20.03], [-8.12, -7.03, 20.03], [-8.12, -4.53, 20.72], [-6.08, -1.31, 20.93], [-8.12, -2.32, 21.69], [-6.08, -5.87, 21.78], [-6.08, -1.12, 23.32], [-8.18, -4.74, 23.32], [-8.08, -2.18, 24.02], [-6.14, -6.1, 24.34], [-8.2, -7.07, 25.05], [-6.08, -3.64, 24.68], [-10.15, -5.75, 6.77], [-4.05, -2.17, 6.79], [-4.06, -6.72, 7.46], [-10.15, -3.56, 7.66], [-4.06, -4.58, 8.41], [-2.03, -1.02, 8.44], [-2.03, -3.41, 10.03], [-4.06, -6.93, 10.02], [-4.06, -4.42, 10.77], [-2.03, -1.22, 10.99], [-4.06, -2.23, 11.71], [-10.15, -5.77, 11.71], [-2.03, -1.07, 13.38], [-4.06, -4.61, 13.38], [-4.06, -2.1, 14.1], [-10.15, -5.96, 14.32], [-4.06, -6.98, 15.04], [-2.03, -3.44, 15.04], [-10.15, -5.82, 16.7], [-4.06, -2.28, 16.7], [-4.06, -6.85, 17.42], [-10.15, -3.63, 17.64], [-4.06, -4.66, 18.36], [-2.03, -1.12, 18.36], [-2.03, -3.49, 20.03], [-4.06, -7.03, 20.03], [-4.06, -4.53, 20.73], [-2.04, -1.31, 20.96], [-4.06, -2.33, 21.71], [-10.15, -5.87, 21.7], [-2.06, -1.16, 23.37], [-3.98, -4.7, 23.34], [-4.08, -2.21, 24.05], [-10.16, -6.04, 24.24], [-4.07, -7.04, 24.95], [-10.04, -3.49, 25.1], [-7.72, -5.41, 38.03], [-2.31, -0.69, 36.81], [-5.01, -0.69, 36.05], [-7.72, -5.41, 34.89], [-2.31, -0.69, 33.98], [-5.02, -0.69, 32.95], [-7.74, -5.39, 31.89], [-2.27, -0.63, 30.97], [-4.97, -0.69, 29.83], [-7.7, -5.33, 28.89], [-2.21, -0.74, 28.06], [-4.57, -0.29, 26.81], [-3.66, -3.05, 38.03], [-10.42, -5.41, 36.81], [-5.01, -5.41, 36.05], [-3.66, -3.05, 34.89], [-10.43, -5.41, 33.98], [-5.02, -5.41, 32.95], [-3.68, -3.04, 31.85], [-10.49, -5.44, 30.97], [-5.05, -5.33, 29.58], [-3.79, -3.03, 28.76], [-10.43, -5.54, 28.08], [-7.99, -0.21, 26.72], [-7.72, -0.69, 38.03], [-6.37, -3.05, 36.81], [-9.07, -3.05, 36.05], [-7.72, -0.69, 34.89], [-6.37, -3.05, 33.98], [-9.08, -3.05, 32.95], [-7.72, -0.71, 32.09], [-6.39, -3.05, 30.84], [-9.15, -3.09, 29.84], [-7.74, -0.69, 29.39], [-6.57, -2.79, 27.7], [-9.59, -3.25, 26.85]], "relaxed_positions_A": [[-6.09, -5.75, 6.77], [-8.11, -2.17, 6.79], [-8.11, -6.72, 7.46], [-6.09, -3.56, 7.66], [-8.12, -4.58, 8.41], [-6.09, -1.02, 8.44], [-6.09, -3.41, 10.03], [-8.11, -6.93, 10.02], [-8.12, -4.42, 10.77], [-6.09, -1.22, 10.99], [-8.12, -2.23, 11.71], [-6.09, -5.77, 11.71], [-6.09, -1.07, 13.38], [-8.12, -4.61, 13.38], [-8.12, -2.1, 14.1], [-6.09, -5.96, 14.32], [-8.12, -6.98, 15.04], [-6.09, -3.44, 15.04], [-6.09, -5.82, 16.7], [-8.12, -2.28, 16.7], [-8.12, -6.85, 17.42], [-6.09, -3.63, 17.64], [-8.12, -4.66, 18.36], [-6.09, -1.12, 18.36], [-6.09, -3.49, 20.03], [-8.12, -7.03, 20.03], [-8.12, -4.52, 20.75], [-6.08, -1.29, 20.95], [-8.12, -2.32, 21.69], [-6.09, -5.86, 21.76], [-6.08, -1.11, 23.32], [-8.19, -4.74, 23.3], [-8.08, -2.18, 24.03], [-6.14, -6.1, 24.34], [-8.19, -7.07, 25.03], [-6.08, -3.65, 24.6], [-10.15, -5.75, 6.77], [-4.05, -2.17, 6.79], [-4.06, -6.72, 7.46], [-10.15, -3.56, 7.66], [-4.06, -4.58, 8.41], [-2.03, -1.02, 8.44], [-2.03, -3.41, 10.03], [-4.06, -6.93, 10.02], [-4.06, -4.42, 10.77], [-2.03, -1.22, 10.99], [-4.06, -2.23, 11.71], [-10.15, -5.77, 11.71], [-2.03, -1.07, 13.38], [-4.06, -4.61, 13.38], [-4.06, -2.1, 14.1], [-10.15, -5.96, 14.32], [-4.06, -6.98, 15.04], [-2.03, -3.44, 15.04], [-10.15, -5.82, 16.7], [-4.06, -2.28, 16.7], [-4.06, -6.85, 17.42], [-10.15, -3.63, 17.64], [-4.06, -4.66, 18.36], [-2.03, -1.12, 18.36], [-2.03, -3.49, 20.03], [-4.06, -7.03, 20.03], [-4.06, -4.52, 20.76], [-2.04, -1.29, 20.97], [-4.06, -2.32, 21.7], [-10.15, -5.87, 21.67], [-2.06, -1.16, 23.35], [-3.96, -4.69, 23.31], [-4.08, -2.2, 24.07], [-10.16, -6.03, 24.26], [-4.07, -7.03, 24.92], [-10.05, -3.51, 25.05], [-7.65, -5.49, 38.1], [-2.24, -0.78, 36.88], [-4.94, -0.78, 36.12], [-7.65, -5.49, 34.96], [-2.24, -0.78, 34.05], [-4.95, -0.78, 33.02], [-7.67, -5.47, 31.98], [-2.26, -0.71, 31.0], [-4.91, -0.69, 29.86], [-7.64, -5.33, 28.93], [-2.2, -0.72, 28.1], [-4.55, -0.25, 26.82], [-3.59, -3.13, 38.1], [-10.36, -5.49, 36.88], [-4.94, -5.49, 36.12], [-3.59, -3.14, 34.96], [-10.36, -5.5, 34.05], [-4.95, -5.49, 33.02], [-3.63, -3.13, 31.97], [-10.43, -5.48, 30.99], [-4.99, -5.47, 29.83], [-3.81, -3.09, 28.89], [-10.47, -5.51, 28.12], [-8.03, -0.15, 26.71], [-7.65, -0.78, 38.1], [-6.3, -3.14, 36.88], [-9.0, -3.13, 36.12], [-7.65, -0.78, 34.96], [-6.3, -3.14, 34.05], [-9.01, -3.13, 33.02], [-7.7, -0.73, 32.08], [-6.36, -3.07, 30.81], [-9.15, -3.14, 29.91], [-7.7, -0.75, 29.4], [-6.58, -2.77, 27.77], [-9.64, -3.24, 26.83]], "largest_force_eV_per_A": 0.048}, "notes_on_the_results": {"warnings": ["The joined cell has rearranged, moving an atom of Li in LiTl by 2.0 Å, and another search could end elsewhere."]}, "run_times": ["structure search with the learned potential PET-MAD and D3 (108 atoms): 139 s on 16 vCPUs (AMD EPYC).", "r²SCAN+rVV10 potentials and edges of a bulk crystal in our DFT code (6 atoms): 4 s on 16 vCPUs (AMD EPYC).", "HSE06 band edges of a bulk crystal in our DFT code (6 atoms): 8 s on 16 vCPUs (AMD EPYC).", "r²SCAN+rVV10 relaxation of a slab in our DFT code, 5 runs (36 to 108 atoms): 34 to 301 s each on 16 vCPUs (AMD EPYC, Intel Xeon).", "r²SCAN+rVV10 single point of a slab in our DFT code, 5 runs (36 to 108 atoms): 74 to 628 s each on 16 vCPUs (AMD EPYC, Intel Xeon)."]}